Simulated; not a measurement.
{"material": "P6₃/mmc WSe₂(0001) on C2/c CaGa₄O₇(20-1)", "family": "junctions of semiconductors and insulators", "design": {"substrate": "CaGa4O7", "film": "WSe2", "fit": 1}, "method": "One abrupt interface between two stoichiometric slabs in vacuum, at 0 K, with the film strained to the substrate. Indices are on the axes of each space group's standard setting. Each crystal was relaxed beforehand in r²SCAN+rVV10 in VASP. The learned potential PET-MAD ranked its faces and endings, and with D3 chose the arrangement, and but for magnetic metals and some other magnets set the film's thinning and inner displacements and each slab's far face, which DFT holds as they are. r²SCAN+rVV10 in our DFT code (PAW, 480 eV, dipole correction) relaxed up to 6 Å on each side of the interface, and the same atoms of each slab alone, for up to three pairs of endings. The values are those of the pair with the highest work of separation less the cost of its two cuts, which is the potential's less what the bare slabs gain in DFT. Band edges are those of the unstrained bulk crystals in HSE06, plus any spin–orbit shift from r²SCAN in VASP, lined up by the atoms' potentials in each slab's middle, and followed to the interface along any field there.", "check_against_measurements": {"summary": "The valence offsets were compared with published measurements on 103 pairs, whatever face was measured, and the conduction offsets on 40, many of them derived from measured gaps. They were 0.91 and 0.93 eV off (root mean square). Half of the valence offsets were within 0.38 eV, but 19 missed by over 1 eV, and the worst by 3.9 eV. Sorted afterwards, those with a face that is said to be made neutral by a partly filled plane, or with a warning of a field, did no better than predicting no change, and those with a gap of over 6 eV were about 1.2 eV off. The work and the dipole are unchecked. About a fifth of the library was added after this comparison: most of its magnets, ordered alloys and semimetals, every crystal of over 24 atoms, and those with Pr, Nd or a noble gas.", "properties": {"valence offset": {"bar": "missed, with a mean error in a change of 0.92 eV, against a bar of 0.35 and 1.76 for predicting no change", "least_change_taken_as_resolved": "0.95 eV"}, "conduction offset": {"bar": "missed, with a mean error in a change of 0.70 eV, against a bar of 0.35 and 1.42 for predicting no change", "least_change_taken_as_resolved": "0.95 eV"}}}, "warnings": ["Nothing tests how far the two crystals would react in time, or whether this interface could be grown. Other faces, endings or oxygen contents can give very different values."], "caution": "Some of these results are doubtful; see the notes after them.", "substrate": {"formula": "CaGa4O7", "space_group": "C2/c", "lattice_lengths_A": [13.099, 9.117, 5.619], "face": "(20-1)", "cells_in_the_ending": 1, "outer_planes_before_relaxing": "Ga₂, O₂ at 0.6 Å, CaO₂ at 1.1 Å, O₂ at 1.6 Å (the cut goes through a plane of Ga₄, and leaves it partly filled, with Ga₂)", "on_the_relaxed_bare_face": "each element's outermost atom lies at a depth of 0.0 Å for O, 0.4 Å for Ga and 0.4 Å for Ca", "hse06_gap_eV": 4.48, "r2scan_rvv10_gap_without_spin_orbit_coupling_eV": 3.27, "spin_orbit_coupling_included": true, "bare_ionisation_energy_eV": 7.5, "bare_electron_affinity_eV": 3.01}, "film": {"formula": "WSe2", "space_group": "P6_3/mmc", "lattice_lengths_A": [3.299, 3.299, 13.083], "face": "(0001)", "cells_in_the_ending": 1, "outer_planes_before_relaxing": "Se, W at 1.7 Å", "on_the_relaxed_bare_face": "each element's outermost atom lies at a depth of 0.0 Å for Se and 1.6 Å for W", "note": "The lattice lengths are the unstrained crystal's, and the bare levels the strained film's.", "hse06_gap_eV": 1.42, "r2scan_rvv10_gap_without_spin_orbit_coupling_eV": 1.12, "spin_orbit_coupling_included": true, "bare_ionisation_energy_eV": 5.18, "bare_electron_affinity_eV": 3.77}, "fit": "7 cells of WSe₂(0001) on 1 of CaGa₄O₇(20-1), with [1-540] along [112], in 68.0 Å² and 180 atoms; the film is strained by +4.5% and −1.4% in the plane and −0.3% along its normal", "values": {"valence_offset_eV": 1.02, "conduction_offset_eV": -2.05, "work_of_separation_J_per_m2": 0.05, "shortest_distance_across_A": 2.65, "interface_dipole_eV": -1.29, "alignment": "straddling (type I), with the lower conduction edge in WSe₂ and the higher valence edge in WSe₂"}, "standard_errors": {}, "definitions": {"valence_offset_eV": "The film's valence edge less the substrate's.", "conduction_offset_eV": "The film's conduction edge less the substrate's.", "work_of_separation_J_per_m2": "The energy to part the interface into two relaxed slabs, with the film still strained.", "shortest_distance_across_A": "The shortest distance between an atom of the substrate and one of the film.", "interface_dipole_eV": "How far joining raises the film's levels against the substrate's, from where a common vacuum level puts them."}, "search": ["the learned potential PET-MAD, with D3's dispersion, relaxed 32 placings, and has a work of separation of 0.09 J/m² for this one", "CaGa₄O₇ ends, before relaxing and in one cell of its face, in Ga₂, O₂ at 0.6 Å, CaO₂ at 1.1 Å, O₂ at 1.6 Å (the cut goes through a plane of Ga₄, and leaves it partly filled, with Ga₂)", "WSe₂ ends, before relaxing and in one cell of its face, in Se, W at 1.7 Å"], "other_endings": [], "bonding": "shortest distance across 2.65 Å (Se–Ga, the film's atom first); contacts within 1.17 times their covalent radii and 0.7 Å of both atoms' shortest: Se–Ga 2.9 per nm² at 2.65–2.71 Å, Se–Ca 1.5 per nm² at 3.35 Å", "structure": {"cell_A": [[8.737, 0.0, 0.0], [3.98, 7.778, 0.0], [0.0, 0.0, 60.48]], "symbols": "Ga Ga O O O Ca O O O O Ga Ga Ga Ga O O O Ca O O O O Ga Ga Ga Ga O O O Ca O O O O Ga Ga Ga Ga O O O Ca O O O O Ga Ga Ga Ga O O O Ca O O O O Ga Ga Ga Ga O O O Ca O O O O Ga Ga Ga Ga O O O Ca O O O O Ga Ga Ga Ga O O O Ca O O O O Ga Ga Se W Se Se W Se Se W Se Se W Se Se W Se Se W Se Se W Se Se W Se Se W Se Se W Se Se W Se Se W Se Se W Se Se W Se Se W Se Se W Se Se W Se Se W Se Se W Se Se W Se Se W Se Se W Se Se W Se Se W Se Se W Se Se W Se Se W Se Se W Se", "substrate_atoms": 96, "positions_from_the_learned_potential_A": [[7.33, 5.47, 8.86], [5.01, 7.26, 8.77], [6.1, 6.18, 7.84], [1.76, 1.06, 9.17], [3.52, 6.62, 9.42], [4.21, 1.07, 9.68], [8.73, 6.38, 9.52], [7.61, 4.02, 9.89], [4.65, 3.27, 10.19], [6.4, 1.18, 10.25], [6.32, 2.95, 10.76], [9.12, 5.04, 10.81], [11.44, 7.6, 10.71], [1.41, 1.77, 10.86], [10.17, 3.58, 11.06], [3.01, 1.19, 11.56], [8.84, 0.71, 11.7], [3.53, 4.3, 11.78], [10.7, 6.25, 11.76], [8.19, 5.68, 12.32], [6.59, 3.27, 12.55], [5.1, 5.8, 12.72], [6.69, 4.99, 13.16], [9.57, 6.57, 13.21], [4.61, 7.48, 13.19], [3.53, 1.27, 13.28], [5.1, 0.45, 13.67], [3.7, 3.01, 13.82], [2.01, 0.55, 14.11], [6.73, 1.92, 14.37], [11.94, 7.7, 14.37], [10.11, 5.5, 14.64], [7.18, 5.1, 14.92], [8.79, 2.7, 15.11], [8.82, 4.47, 15.53], [11.51, 6.37, 15.56], [1.27, 1.45, 15.57], [3.96, 3.34, 15.6], [3.99, 5.12, 16.02], [5.6, 2.72, 16.21], [2.67, 2.31, 16.49], [6.05, 5.89, 16.76], [0.84, 0.11, 16.76], [10.77, 7.27, 17.02], [9.07, 4.85, 17.31], [7.67, 7.37, 17.5], [9.26, 6.58, 17.92], [8.2, 0.34, 17.95], [3.13, 1.24, 17.96], [6.05, 2.78, 17.99], [7.64, 2.0, 18.4], [6.24, 4.52, 18.6], [4.54, 2.1, 18.88], [9.27, 3.47, 19.14], [1.75, 1.47, 19.14], [3.91, 7.05, 19.41], [9.72, 6.64, 19.69], [2.58, 4.25, 19.89], [11.35, 6.02, 20.3], [1.32, 0.14, 20.33], [3.8, 3.0, 20.34], [6.49, 4.89, 20.37], [6.52, 6.66, 20.79], [8.13, 4.27, 20.98], [5.2, 3.86, 21.26], [8.58, 7.44, 21.53], [3.37, 1.66, 21.53], [0.59, 1.06, 21.75], [11.59, 6.39, 22.07], [6.22, 1.13, 22.2], [7.81, 0.35, 22.62], [1.97, 1.89, 22.71], [5.7, 2.77, 22.69], [8.57, 4.35, 22.76], [10.17, 3.55, 23.15], [8.73, 6.08, 23.37], [7.09, 3.61, 23.61], [2.96, 5.05, 24.03], [4.5, 3.1, 24.07], [2.55, 0.88, 24.16], [8.37, 0.51, 24.33], [5.11, 5.8, 24.4], [5.22, 7.52, 24.88], [3.91, 1.78, 25.23], [6.07, 4.4, 24.98], [9.0, 6.4, 25.18], [4.99, 0.42, 25.68], [10.69, 6.1, 25.71], [7.67, 5.32, 25.96], [7.22, 0.48, 26.24], [5.99, 3.31, 26.46], [2.92, 2.67, 26.48], [1.13, 0.04, 26.68], [8.56, 2.38, 27.17], [1.51, 1.77, 26.99], [7.61, 3.87, 27.04], [3.93, 4.62, 52.64], [4.65, 2.79, 51.0], [3.93, 4.62, 49.35], [4.62, 2.84, 46.02], [3.9, 4.67, 44.37], [4.62, 2.84, 42.72], [3.91, 4.67, 39.49], [4.63, 2.84, 37.84], [3.91, 4.67, 36.19], [4.6, 2.94, 32.87], [3.88, 4.76, 31.21], [4.59, 2.93, 29.55], [3.47, 1.29, 52.64], [8.17, 7.24, 51.0], [3.47, 1.29, 49.35], [8.15, 7.28, 46.02], [3.45, 1.34, 44.37], [8.15, 7.28, 42.72], [3.46, 1.34, 39.49], [8.15, 7.28, 37.84], [3.46, 1.34, 36.19], [8.13, 7.37, 32.88], [3.46, 1.42, 31.23], [8.12, 7.38, 29.56], [9.6, 3.51, 52.64], [1.58, 1.68, 51.0], [9.6, 3.51, 49.35], [1.56, 1.73, 46.02], [9.58, 3.56, 44.37], [1.56, 1.73, 42.72], [9.59, 3.56, 39.49], [1.57, 1.73, 37.84], [9.59, 3.56, 36.19], [1.54, 1.82, 32.85], [9.57, 3.68, 31.21], [1.57, 1.81, 29.64], [0.41, 0.18, 52.64], [5.1, 6.12, 51.0], [0.41, 0.18, 49.35], [5.08, 6.17, 46.02], [0.38, 0.23, 44.37], [5.08, 6.17, 42.72], [0.39, 0.23, 39.49], [5.09, 6.17, 37.84], [0.39, 0.23, 36.19], [5.05, 6.26, 32.87], [0.36, 0.28, 31.22], [5.05, 6.25, 29.56], [6.54, 2.4, 52.64], [7.25, 0.57, 51.0], [6.54, 2.4, 49.35], [7.23, 0.62, 46.02], [6.51, 2.45, 44.37], [7.23, 0.62, 42.72], [6.52, 2.45, 39.49], [7.24, 0.61, 37.84], [6.52, 2.45, 36.19], [7.2, 0.71, 32.84], [6.46, 2.55, 31.21], [7.2, 0.7, 29.58], [10.06, 6.85, 52.64], [10.78, 5.01, 51.0], [10.06, 6.84, 49.35], [10.75, 5.06, 46.02], [10.03, 6.9, 44.37], [10.75, 5.06, 42.72], [10.04, 6.89, 39.49], [10.76, 5.06, 37.84], [10.04, 6.89, 36.19], [10.74, 5.16, 32.86], [10.0, 6.97, 31.21], [10.74, 5.16, 29.55], [7.0, 5.74, 52.64], [7.71, 3.9, 51.0], [6.99, 5.73, 49.35], [7.69, 3.95, 46.02], [6.97, 5.78, 44.37], [7.69, 3.95, 42.72], [6.98, 5.78, 39.49], [7.7, 3.95, 37.84], [6.98, 5.78, 36.19], [7.66, 4.05, 32.84], [6.93, 5.92, 31.23], [7.65, 4.09, 29.62]], "relaxed_positions_A": [[7.33, 5.47, 8.86], [5.01, 7.26, 8.77], [6.1, 6.18, 7.84], [1.76, 1.06, 9.17], [3.52, 6.62, 9.42], [4.21, 1.07, 9.68], [8.73, 6.38, 9.52], [7.61, 4.02, 9.89], [4.65, 3.27, 10.19], [6.4, 1.18, 10.25], [6.32, 2.95, 10.76], [9.12, 5.04, 10.81], [11.44, 7.6, 10.71], [1.41, 1.77, 10.86], [10.17, 3.58, 11.06], [3.01, 1.19, 11.56], [8.84, 0.71, 11.7], [3.53, 4.3, 11.78], [10.7, 6.25, 11.76], [8.19, 5.68, 12.32], [6.59, 3.27, 12.55], [5.1, 5.8, 12.72], [6.69, 4.99, 13.16], [9.57, 6.57, 13.21], [4.61, 7.48, 13.19], [3.53, 1.27, 13.28], [5.1, 0.45, 13.67], [3.7, 3.01, 13.82], [2.01, 0.55, 14.11], [6.73, 1.92, 14.37], [11.94, 7.7, 14.37], [10.11, 5.5, 14.64], [7.18, 5.1, 14.92], [8.79, 2.7, 15.11], [8.82, 4.47, 15.53], [11.51, 6.37, 15.56], [1.27, 1.45, 15.57], [3.96, 3.34, 15.6], [3.99, 5.12, 16.02], [5.6, 2.72, 16.21], [2.67, 2.31, 16.49], [6.05, 5.89, 16.76], [0.84, 0.11, 16.76], [10.77, 7.27, 17.02], [9.07, 4.85, 17.31], [7.67, 7.37, 17.5], [9.26, 6.58, 17.92], [8.2, 0.34, 17.95], [3.13, 1.24, 17.96], [6.05, 2.78, 17.99], [7.64, 2.0, 18.4], [6.24, 4.52, 18.6], [4.54, 2.1, 18.88], [9.27, 3.47, 19.14], [1.75, 1.47, 19.14], [3.91, 7.05, 19.41], [9.72, 6.64, 19.69], [2.58, 4.25, 19.89], [11.35, 6.02, 20.3], [1.32, 0.14, 20.33], [3.8, 3.0, 20.34], [6.49, 4.89, 20.37], [6.52, 6.66, 20.79], [8.13, 4.27, 20.98], [5.2, 3.86, 21.26], [8.58, 7.44, 21.53], [3.37, 1.66, 21.53], [0.59, 1.06, 21.76], [11.59, 6.39, 22.07], [6.21, 1.12, 22.22], [7.81, 0.35, 22.61], [1.98, 1.89, 22.71], [5.7, 2.77, 22.68], [8.57, 4.35, 22.76], [10.17, 3.55, 23.18], [8.73, 6.08, 23.37], [7.1, 3.6, 23.61], [2.95, 5.06, 24.01], [4.51, 3.11, 24.08], [2.53, 0.9, 24.19], [8.37, 0.5, 24.33], [5.11, 5.79, 24.4], [5.21, 7.51, 24.88], [3.92, 1.78, 25.24], [6.04, 4.37, 24.97], [8.99, 6.4, 25.18], [4.99, 0.41, 25.68], [10.69, 6.09, 25.72], [7.65, 5.33, 25.97], [7.21, 0.48, 26.23], [6.02, 3.26, 26.45], [2.97, 2.64, 26.54], [1.11, 0.03, 26.69], [8.59, 2.38, 27.25], [1.51, 1.76, 26.93], [7.64, 3.85, 26.98], [3.91, 4.67, 52.55], [4.63, 2.84, 50.9], [3.91, 4.67, 49.26], [4.6, 2.89, 45.93], [3.89, 4.72, 44.28], [4.6, 2.89, 42.63], [3.9, 4.72, 39.4], [4.61, 2.89, 37.75], [3.9, 4.72, 36.1], [4.64, 2.95, 32.88], [3.92, 4.77, 31.21], [4.63, 2.94, 29.55], [3.46, 1.34, 52.55], [8.15, 7.28, 50.9], [3.45, 1.34, 49.26], [8.13, 7.33, 45.93], [3.43, 1.39, 44.28], [8.13, 7.33, 42.63], [3.44, 1.39, 39.4], [8.14, 7.33, 37.75], [3.44, 1.39, 36.1], [8.17, 7.39, 32.88], [3.49, 1.44, 31.23], [8.16, 7.4, 29.56], [9.59, 3.56, 52.55], [1.56, 1.73, 50.9], [9.58, 3.56, 49.26], [1.54, 1.78, 45.93], [9.56, 3.61, 44.28], [1.54, 1.78, 42.63], [9.57, 3.61, 39.4], [1.55, 1.77, 37.75], [9.57, 3.61, 36.1], [1.57, 1.83, 32.86], [9.6, 3.68, 31.22], [1.6, 1.82, 29.63], [0.39, 0.23, 52.55], [5.09, 6.17, 50.9], [0.39, 0.22, 49.26], [5.06, 6.22, 45.93], [0.36, 0.28, 44.28], [5.06, 6.22, 42.63], [0.37, 0.28, 39.4], [5.07, 6.22, 37.75], [0.37, 0.27, 36.1], [5.08, 6.28, 32.88], [0.39, 0.31, 31.22], [5.08, 6.27, 29.55], [6.52, 2.45, 52.55], [7.24, 0.62, 50.9], [6.52, 2.45, 49.26], [7.21, 0.67, 45.93], [6.49, 2.5, 44.28], [7.21, 0.67, 42.63], [6.5, 2.5, 39.4], [7.22, 0.66, 37.75], [6.5, 2.5, 36.1], [7.23, 0.72, 32.86], [6.5, 2.55, 31.21], [7.23, 0.71, 29.57], [10.04, 6.9, 52.55], [10.76, 5.06, 50.9], [10.04, 6.89, 49.26], [10.73, 5.11, 45.93], [10.02, 6.94, 44.28], [10.73, 5.11, 42.63], [10.03, 6.94, 39.4], [10.74, 5.11, 37.75], [10.03, 6.94, 36.1], [10.77, 5.16, 32.87], [10.04, 6.98, 31.22], [10.77, 5.16, 29.55], [6.98, 5.78, 52.55], [7.69, 3.95, 50.9], [6.98, 5.78, 49.26], [7.67, 4.0, 45.93], [6.95, 5.83, 44.28], [7.67, 4.0, 42.63], [6.96, 5.83, 39.4], [7.68, 4.0, 37.75], [6.96, 5.83, 36.1], [7.69, 4.06, 32.85], [6.96, 5.93, 31.23], [7.68, 4.1, 29.62]], "largest_force_eV_per_A": 0.057}, "notes_on_the_results": {"warnings": ["CaGa₄O₇'s bare levels, and so the dipole, are those of its partly filled plane, and may be far from a real surface's. So may the line-up, where the crystals hardly bond.", "Alone, the slab of CaGa₄O₇ has rearranged, moving an atom of Ga by 1.9 Å. Its bare levels are that slab's, and the work is measured against it."]}, "run_times": ["structure search with the learned potential PET-MAD and D3 (180 atoms): 348 s on 16 vCPUs (Intel Xeon).", "r²SCAN+rVV10 potentials and edges of a bulk crystal in our DFT code, 2 runs (6 to 24 atoms): 6 to 10 s each on 16 vCPUs (AMD EPYC).", "HSE06 band edges of a bulk crystal in our DFT code (24 atoms): 11 s on 60 vCPUs (AMD EPYC).", "HSE06 band edges of a bulk crystal in our DFT code (6 atoms): 15 s on 16 vCPUs (AMD EPYC).", "r²SCAN+rVV10 relaxation of a slab in our DFT code, 3 runs (84 to 180 atoms): 62 to 1,426 s each on 16 vCPUs (AMD EPYC, Intel Xeon).", "r²SCAN+rVV10 single point of a slab in our DFT code (180 atoms): 360 s on 60 vCPUs (Intel Xeon).", "r²SCAN+rVV10 single point of a slab in our DFT code, 2 runs (84 to 96 atoms): 114 to 126 s each on 16 vCPUs (AMD EPYC)."]}